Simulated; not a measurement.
{"property": "nucleation of a metal on a surface: a small cluster, flat against heaped", "metal": "Cu", "atoms": 5, "substrate": "β-Si₃N₄(0001) with 6.0 Si–H and 6.0 NH per nm²", "series": ["Cu clusters on β-Si₃N₄(0001) with 6.0 Si–H and 6.0 NH per nm², by the number of atoms", "Clusters of 5 atoms on β-Si₃N₄(0001) with 6.0 Si–H and 6.0 NH per nm², by the metal", "Clusters of 5 Cu atoms, by the substrate"], "slab": "The slab was cut from the bulk crystal, with five atomic planes. Its lowest layers are held at the bulk's places, and their cut bonds are capped with H. Its top was annealed with the learned potential PET-MAD-S 1.6, and r²SCAN+rVV10 then chose among several forms. Its cell has 141 atoms. The crystal's own narrow channels run straight through the slab, to its held back.", "method": "Plane-wave PAW DFT, with a dipole correction, a 2×2 k-mesh and 0.03 eV of Gaussian smearing, from which the energies are extrapolated to none. r²SCAN+rVV10 (cutoff 510 eV) chose the structures. PBEsol (510 eV) and rev-vdW-DF2 (510 eV) relaxed those again wherever they give a value, with no wider search. All are on r²SCAN+rVV10's lattice. In the DFT code each final energy had a search for lower electronic states with collinear spins, which doesn't try every magnetic order. There is no spin–orbit, zero-point or thermal term, and no vibrations were calculated. The free atom is in each method's lowest state, which needn't be the real atom's.", "search": "The learned potentials PET-MAD-S v1.6.0 and PET-OMat-S v1.0.0 (with D3) and a third one relaxed 490 random, grown and altered starts, and any that split or came within 4.3 Å of its periodic image was dropped. r²SCAN+rVV10 at 450 eV on a 1×1 k-mesh shifted off Γ began to relax 18 of their low structures, and went on with 10, of which 4 had the full settings. A potential also chose some of the relaxations' steps, but every structure here ends on DFT's own forces (at most 0.06 eV/Å, or 0.08 in the other relaxed methods).", "definitions": "A cluster is heaped if an atom sits on top of others, or stands over 1.2 Å above one and clearly further from the slab, so an upright one counts. Any other is called flat, and can be tilted, puckered or even three-dimensional. Either may be a saddle. One under which a bond of the slab has parted counts apart, as reacted. Reactions, alloying and defects weren't searched for. But for their difference, the energies are of the lower of flat and heaped, and a positive binding is a gain.", "known_errors": "This method missed our own marks against measurements. In r²SCAN+rVV10, dimers' binding on metals had a median error of 47% (0.09 eV; always guessing the measured median gives 34%), too strong in 6 of 14, with the right sign in 10 of 11 changes over 0.1 eV. Lone atoms' binding, nearly all on metals, had a median error of 26% (0.53 eV; always guessing the measured median gives 15%), too strong in 21 of 26, with the right sign in 48 of 62 changes over 0.1 eV. Whether the flat cluster of six is the lower gave the observed wetting in 50 of 59 pairs, and wrongly said 'wets' in 9 and 'does not wet' in 0, while guessing that metals alone are wetted gets 50. No nitride, silica or passivated face was among these. A search of twice the effort from another seed, on 25 random pairs of this sort, ended over 0.1 eV lower for 8 of 129 structures and as much higher for 1 (by at most 1.2 eV, or 11% of that one's binding against free atoms). It found 6 forms that the first hadn't, and missed 3. With a denser mesh (and a metal one layer thicker) or a wider sheet, the binding per atom of 12 clusters of four against free atoms moved by at most 0.09 eV (2%). Heaped less flat moved by at most 0.11 eV (10% of its mean size), but for one case whose new search missed the lowest heap, by 2.0 eV.", "doubts": ["Some of these results are doubtful; see the notes after them."], "note": "Its flat form's atoms differ in height by 1.1 Å, so that form isn't a level layer.", "energies_eV": {"heaped less flat, for the whole cluster (positive if flat is lower)": {"r²SCAN+rVV10": -0.65, "PBEsol": -0.71}, "binding per atom, against lone adatoms": {"r²SCAN+rVV10": 1.37, "PBEsol": 1.36, "rev-vdW-DF2": 1.38}, "binding of the last atom, against a lone adatom": {"r²SCAN+rVV10": 1.77, "PBEsol": 1.59, "rev-vdW-DF2": 1.69}, "energy per atom over the bulk metal": {"r²SCAN+rVV10": 1.87, "PBEsol": 1.77, "rev-vdW-DF2": 1.63}, "binding per atom, against free atoms": {"r²SCAN+rVV10": 2.26, "PBEsol": 2.31, "rev-vdW-DF2": 1.97}, "binding against two clusters, of 3 and 2 atoms": {"r²SCAN+rVV10": 1.63, "PBEsol": 1.51, "rev-vdW-DF2": 1.27}}, "agreement_on_the_sign": {"heaped less flat, for the whole cluster (positive if flat is lower)": "all 2 methods agree", "binding per atom, against lone adatoms": "all 3 methods agree"}, "changes_of_form": ["In rev-vdW-DF2 the flat cluster became heaped.", "Of the flat structures that r²SCAN+rVV10 followed, 6 became heaped. So the one that is given may be barely stable, or a saddle."], "reacted_over_the_lowest_intact_in_r²SCAN+rVV10_eV": -0.3, "structures_in_r²SCAN+rVV10": {"surface_cell_ang": [[13.16, 0.0], [-6.58, 11.4]], "flat": {"shape": "planar", "raised_atoms": 0, "distances_between_neighbours_ang": [2.3, 2.31, 2.31, 2.32, 2.36, 2.37, 2.4], "each_atom's_nearest_in_the_slab_ang": ["H 2.68", "H 1.73, Si 2.59, N 2.66", "H 1.69, Si 2.54, N 2.83", "H 2.63", "H 2.77, H 3.08"], "heights_over_the_clean_slab's_highest_atom_but_H_ang": [3.39, 2.29, 2.33, 3.28, 3.39], "largest_move_of_a_slab_atom_but_H_ang": 0.1, "bader_charge_e": -0.05, "atoms'_Hirshfeld_moments_muB": [0.2, 0.1, 0.1, 0.2, 0.2], "moment_of_the_cell_muB": 1.0, "highest_filled_and_lowest_empty_level_on_the_mesh_from_the_vacuum_eV": [-4.32, -3.58], "binding_within_the_cluster_lifted_off_and_frozen_eV": 9.21, "binding_of_that_frozen_cluster_to_the_slab_eV": 1.45, "distance_to_its_periodic_image_ang": 8.9, "atoms_from_its_middle_ang": ["Cu -0.70 -0.16 0.45", "Cu -1.76 1.58 -0.65", "Cu 0.64 1.41 -0.60", "Cu 1.63 -0.53 0.34", "Cu 0.18 -2.30 0.46"], "nearest_slab_atoms_ang": ["H 1.44 2.09 -1.92", "H -2.71 2.36 -1.86", "Si 0.96 1.22 -3.12", "Si -1.80 2.35 -3.12", "H 1.63 -0.84 -2.27", "N -0.75 0.99 -3.04", "H -0.93 -1.39 -1.91", "H -3.56 -0.30 -2.25", "H -0.31 -3.62 -2.29", "H -0.37 4.01 -2.27", "N 1.68 -0.32 -3.14", "H 3.83 -1.44 -1.92", "Si -1.39 -0.63 -3.09"]}, "heaped": {"shape": "three-dimensional", "raised_atoms": 3, "distances_between_neighbours_ang": [2.3, 2.35, 2.35, 2.36, 2.36, 2.37, 2.39, 2.42, 2.61], "each_atom's_nearest_in_the_slab_ang": ["H 2.35", "H 2.82, H 3.00", "H 1.80", "H 3.37", "H 1.81, N 2.06"], "heights_over_the_clean_slab's_highest_atom_but_H_ang": [2.84, 3.39, 1.92, 3.52, 1.41], "largest_move_of_a_slab_atom_but_H_ang": 0.09, "bader_charge_e": 0.01, "atoms'_Hirshfeld_moments_muB": [0.3, 0.3, 0.1, 0.0, 0.1], "moment_of_the_cell_muB": 1.0, "highest_filled_and_lowest_empty_level_on_the_mesh_from_the_vacuum_eV": [-3.78, -3.04], "binding_within_the_cluster_lifted_off_and_frozen_eV": 9.11, "binding_of_that_frozen_cluster_to_the_slab_eV": 2.2, "distance_to_its_periodic_image_ang": 10.3, "atoms_from_its_middle_ang": ["Cu 1.32 -0.12 0.22", "Cu -1.00 -0.38 0.77", "Cu 0.04 -1.88 -0.69", "Cu 0.03 1.74 0.91", "Cu -0.39 0.64 -1.20"], "nearest_slab_atoms_ang": ["H 0.17 -3.45 -1.57", "H -2.16 0.66 -1.58", "N 0.44 1.75 -2.73", "H -1.71 -1.44 -1.94", "H 1.82 -1.71 -1.99", "H 1.31 1.88 -2.21", "H 2.62 0.65 -1.58", "Si -2.64 1.47 -2.77", "N -2.12 -1.76 -2.83", "N 2.25 -2.12 -2.83", "Si -0.31 3.35 -2.76", "Si -0.31 -4.26 -2.77", "N -2.00 3.07 -2.65", "Si 0.87 0.85 -4.20", "N 0.18 -0.73 -4.12"]}, "reacted": {"shape": "three-dimensional", "distances_between_neighbours_ang": [2.32, 2.33, 2.36, 2.38, 2.39, 2.4, 2.4, 2.42, 2.43], "each_atom's_nearest_in_the_slab_ang": ["H 3.44", "H 1.69, N 2.10", "H 1.50, Si 2.25", "H 1.67, Si 2.56, N 2.77", "H 2.95, H 3.31"], "heights_over_the_clean_slab's_highest_atom_but_H_ang": [3.49, 1.23, 1.8, 1.89, 3.47], "slab_bonds_parted": {"H–Si": 1}, "largest_move_of_a_slab_atom_but_H_ang": 0.15, "bader_charge_e": -0.06, "atoms'_Hirshfeld_moments_muB": [0.5, 0.1, 0.1, 0.1, 0.1], "moment_of_the_cell_muB": 1.0, "highest_filled_and_lowest_empty_level_on_the_mesh_from_the_vacuum_eV": [-3.62, -2.9], "distance_to_its_periodic_image_ang": 10.7, "atoms_from_its_middle_ang": ["Cu -0.11 -0.79 1.11", "Cu -0.04 -1.61 -1.14", "Cu -1.10 0.44 -0.58", "Cu 1.26 0.34 -0.49", "Cu 0.00 1.63 1.10"], "nearest_slab_atoms_ang": ["H -2.20 1.13 -1.33", "H 2.62 0.77 -1.34", "H 0.77 -3.09 -1.30", "N -1.52 -2.03 -2.57", "Si -2.10 -0.36 -2.42", "H -2.02 -2.67 -1.96", "H -0.02 2.28 -1.78", "Si 2.09 1.62 -2.54", "Si 1.67 -3.06 -2.54", "N 0.40 1.88 -2.62", "H 3.19 -1.48 -1.74", "N 2.69 -1.69 -2.59", "Si -0.99 -2.86 -4.00", "N 0.73 -3.01 -3.99", "H -3.53 2.43 -1.73"]}}, "lone_adatom": {"binding_against_the_free_atom_eV": {"r²SCAN+rVV10": 0.89, "PBEsol": 0.94, "rev-vdW-DF2": 0.59}, "in_r²SCAN+rVV10": {"each_atom's_nearest_in_the_slab_ang": ["H 1.79, N 2.07"], "heights_over_the_clean_slab's_highest_atom_but_H_ang": [1.22], "largest_move_of_a_slab_atom_but_H_ang": 0.09, "bader_charge_e": 0.0, "atoms'_Hirshfeld_moments_muB": [0.6], "moment_of_the_cell_muB": 1.0, "highest_filled_and_lowest_empty_level_on_the_mesh_from_the_vacuum_eV": [-3.37, -1.89]}}, "free_atom's_unpaired_electrons": {"r²SCAN+rVV10": 1.0, "PBEsol": 1.0, "rev-vdW-DF2": 1.0, "HSE06+D3(BJ)": 1.0}, "bulk_metal_cohesive_energy_eV": {"r²SCAN+rVV10": 4.14, "PBEsol": 4.08, "rev-vdW-DF2": 3.6}, "clean_slab_in_r²SCAN+rVV10": {"band_edges_from_the_vacuum_on_a_3x3_mesh_through_Gamma_eV": [-5.17, -0.59]}, "other_runs": "Those of the lone adatom, the clean slab and the other references are in this pair's record of two atoms, and each smaller cluster's in its own.", "notes_on_the_results": {"doubts": ["With 3, 4 and 5 Cu a reacted structure lies lower in r²SCAN+rVV10, so the intact ones that the energies use are only metastable."]}, "run_times": ["relaxations with a learned potential, and not DFT, 5 runs (146 atoms): 1 to 27 s each on one shared H100.", "search for a cluster's structures on the learned potential PET-MAD-S v1.6.0 (146 atoms): 906 s on 8 vCPUs (Intel Xeon).", "search for a cluster's structures on the learned potential PET-OMat-S v1.0.0 (146 atoms): 539 s on 8 vCPUs (Intel Xeon).", "r²SCAN+rVV10 points of a first look at a cluster, in the DFT code, 10 runs (146 atoms): 93 to 294 s each on 8 vCPUs (AMD EPYC, AMD EPYC 9755, Intel Xeon).", "r²SCAN+rVV10 points of a first look at a cluster (first steps chosen on PET-MAD-S v1.6.0, corrected to them), in the DFT code, 5 runs (146 atoms): 181 to 276 s each on 8 vCPUs (AMD EPYC, AMD EPYC 9755).", "r²SCAN+rVV10 points of a first look at a cluster (first steps chosen on PET-OMat-S v1.0.0, corrected to them), in the DFT code, 3 runs (146 atoms): 185 to 319 s each on 8 vCPUs (AMD EPYC 9755, Intel Xeon).", "r²SCAN+rVV10 points that relax a cluster, in the DFT code, 6 runs (146 atoms): 690 to 1,477 s each on 8 vCPUs (AMD EPYC 9755, Intel Xeon).", "r²SCAN+rVV10 points that relax a cluster (first steps chosen on PET-MAD-S v1.6.0, corrected to them), in the DFT code, 3 runs (146 atoms): 245 to 514 s each on 8 vCPUs (AMD EPYC 9755).", "r²SCAN+rVV10 points that relax a cluster, with the search for lower states (first steps chosen on PET-MAD-S v1.6.0, corrected to them), in the DFT code, 2 runs (146 atoms): 477 to 1,440 s each on 16 vCPUs (Intel Xeon).", "r²SCAN+rVV10 points that relax a cluster, with the search for lower states, in the DFT code (146 atoms): 602 s on 16 vCPUs (Intel Xeon).", "r²SCAN+rVV10 points that relax a cluster (first steps chosen on PET-OMat-S v1.0.0, corrected to them), in the DFT code (146 atoms): 273 s on 8 vCPUs (AMD EPYC 9755).", "r²SCAN+rVV10 points that relax a cluster, with the search for lower states (first steps chosen on PET-OMat-S v1.0.0, corrected to them), in the DFT code (146 atoms): 1,124 s on 16 vCPUs (Intel Xeon).", "PBEsol points that relax a cluster, with the search for lower states (first steps chosen on PET-OMat-S v1.0.0, corrected to them), in the DFT code (146 atoms): 319 s on 16 vCPUs (AMD EPYC).", "rev-vdW-DF2 points that relax a cluster, with the search for lower states (first steps chosen on PET-OMat-S v1.0.0, corrected to them), in the DFT code (146 atoms): 329 s on 16 vCPUs (AMD EPYC).", "r²SCAN+rVV10 single points of a cluster lifted off its slab, with the search for lower states, in the DFT code, 2 runs (5 atoms): 110 to 172 s each on 8 vCPUs (AMD EPYC 9755).", "PBEsol points that relax a cluster, with the search for lower states, in the DFT code (146 atoms): 656 s on 16 vCPUs (Intel Xeon).", "rev-vdW-DF2 points that relax a cluster, with the search for lower states, in the DFT code (146 atoms): 705 s on 16 vCPUs (Intel Xeon)."]}